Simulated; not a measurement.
{"formula": "Cs3Ga3V4O16", "space_group": "P-1", "property": "Bader charges", "method": {"name": "r²SCAN, with Bader's analysis of the density", "program": "our DFT code", "known_error": "In our tests on over 100 crystals, our DFT code's and VASP's mean charges of an element differed by 0.01 e in the median, and by about 0.3 e at most, in perchlorates, where our DFT code's match a calculation with all the electrons."}, "notes": ["Sites are numbered by element in the order of the structure's list, and are given only where an element's atoms differ by 0.05 e or more.", "A Bader charge is not an oxidation state: in a salt it's usually smaller, and in an alloy it also counts how the atoms share the space.", "Our own script averages the atoms' charges, and gives any maximum of the density on a bond between two like atoms of a non-metal or metalloid to those atoms.", "The remaining notes are on the crystal's structure and ground state.", "In a chromate or an alkali metal's vanadate, the gap in r²SCAN can be too wide, as four were by 15 to 23% in our tests."], "structure": {"cell": {"a": 5.042, "b": 7.418, "c": 11.678, "alpha": 102.65, "beta": 90.08, "gamma": 95.8}, "sites": [["Cs", "1a", 0, 0, 0], ["Cs", "2i", 0.1289, 0.7376, 0.4834], ["Ga", "1e", 0.5, 0.5, 0], ["Ga", "2i", 0.0074, 0.5524, 0.1313], ["V", "2i", 0.4741, 0.14, 0.7695], ["V", "2i", 0.488, 0.6761, 0.7632], ["O", "2i", 0.1797, 0.5541, 0.7477], ["O", "2i", 0.1971, 0.6214, 0.9956], ["O", "2i", 0.2081, 0.7619, 0.2366], ["O", "2i", 0.3005, 0.2894, 0.8733], ["O", "2i", 0.3159, 0.3974, 0.1344], ["O", "2i", 0.3398, 0.1067, 0.639], ["O", "2i", 0.375, 0.3576, 0.3642], ["O", "2i", 0.4657, 0.9221, 0.8143]], "relaxed_in": "r²SCAN", "starting_structure": "a guess, made by putting other elements into another crystal's structure, and relaxing or resizing it with learned potentials"}, "values": {"mean_charges_e": {"Cs": 0.91, "Ga": 2.02, "V": 2.26, "O": -1.11}, "charges_of_unlike_sites_e": {"O1": -1.09, "O2": -1.31, "O3": -1.1, "O4": -1.18, "O5": -1.19, "O6": -0.95, "O7": -0.94, "O8": -1.14}, "mean_basin_volumes_Å3": {"Cs": 35.0, "Ga": 7.1, "V": 7.7, "O": 16.3}}, "ground_state": {"method": "r²SCAN", "program": "our DFT code", "energy_above_hull_meV_per_atom": 0, "magnetic_order": "none"}, "run_times": {"this_property": ["Our DFT code, r²SCAN single point with Bader charges (26 atoms, 120 k-points): 34 s on 16 vCPUs (Intel Xeon)."]}}